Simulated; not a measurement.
{"formula": "Mg2Rh2In", "space_group": "Immm", "property": "Bader charges", "method": {"name": "r²SCAN, with Bader's analysis of the density", "program": "our DFT code", "known_error": "In our tests on over 100 crystals, our DFT code's and VASP's mean charges of an element differed by 0.01 e in the median, and by about 0.3 e at most, in perchlorates, where our DFT code's match a calculation with all the electrons."}, "notes": ["A Bader charge is not an oxidation state: in a salt it's usually smaller, and in an alloy it also counts how the atoms share the space.", "Our own script averages the atoms' charges, and gives any maximum of the density on a bond between two like atoms of a non-metal or metalloid to those atoms.", "Electrons between the atoms, as in an electride, count as an atom's unless the density has a maximum there."], "caution": "The crystal's structure or ground state is in some doubt; see the notes after the results.", "values": {"mean_charges_e": {"Mg": 1.56, "Rh": -1.64, "In": 0.15}, "mean_basin_volumes_Å3": {"Mg": 6.2, "Rh": 27.7, "In": 21.0}}, "structure": {"cell": {"a": 4.147, "b": 5.826, "c": 7.354}, "sites": [["Mg", "4i", 0, 0, 0.3012], ["Rh", "4g", 0, 0.279, 0], ["In", "2b", 0, 0.5, 0.5]], "relaxed_in": "r²SCAN", "starting_structure": "a guess, made by putting other elements into a known structure and scaling its cell"}, "ground_state": {"method": "r²SCAN", "program": "our DFT code", "energy_above_hull_meV_per_atom": 114, "magnetic_order": "none"}, "notes_on_the_results": {"notes": ["The remaining notes are on the crystal's structure and ground state.", "The crystal's relaxation moved far from the starting structure."]}, "run_times": {"this_property": ["Our DFT code, r²SCAN single point with Bader charges (5 atoms, 1,152 k-points): 19 s on 4 vCPUs (AMD EPYC)."]}}